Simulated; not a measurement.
{"title": "Ordered monolayers of R–C≡CH (R = phenyl) on bare Au(111)", "method": "Plane-wave PAW DFT in VASP 6.6.1, at 0 K with no vibrations. rev-vdW-DF2 relaxed the structures, and r²SCAN+rVV10, optB88-vdW and BEEF-vdW are single points on those. The three vdW-DFs use VASP's recommended PAW datasets at 500 eV, and r²SCAN+rVV10 harder ones at 600 eV. The single points have real-space projectors, a dipole correction and on a metal a finer mesh of k-points than the relaxations. Smearing is Gaussian, of 0.15 eV on a metal and otherwise 0.03, and energies are extrapolated to none. At each density, rigid molecules with extended chains were packed from random starts, the learned potential PET-MAD-S with D3 relaxed and varied the best of those, and DFT relaxed the lowest few. The free molecule is the lowest of up to four conformers, with its chain extended.", "known_errors": "This kind of calculation missed our marks against measured monolayers, each of which was compared at its measured density, or else at the one with the lowest energy per molecule. For 33 layers the change of work function was off by 0.5 to 0.6 eV (69 to 87%, by the functional), mostly too negative, which is about as poor as guessing one value. Only 8 of those were measured from a clean face, and there rev-vdW-DF2 was off by 0.4 eV (56%). The tilts of 22 were off by 23° (109%), mostly too large. The thicknesses of 13 were off by 18%, and the densities of 18 by 19%, both mostly too small. The energies are unchecked. A second, harder search of 55 random layers found a packing over 0.1 eV lower for 3 of them, by up to 0.3 eV (16%). It moved their changes of work function, which depend strongly on the packing, by about 0.14 eV (12%) on average, and by up to 1.6 eV. Finer k-points moved 16 layers' energies by at most 0.02 eV (0.3% on average). The layer is a perfect crystal with at most three molecules in its cell, on a flat face. So small a cell can space the heads unevenly, which overstates a layer's crowding. A real layer has disordered chains, domains and pinholes, and may rebuild the face, as thiolates do on Cu, Ag and Au by binding adatoms. The search started from the stated form of the head, with acidic protons free to move, so another form may be lower. No barrier to forming the layer, or to its falling apart, was calculated. The energies leave out the entropy that a gas loses on binding, and any solvent, so they don't by themselves say which density forms. ", "face": {"name": "bare Au(111)", "made": "The slab was cut from the bulk crystal, with 4 atomic layers. The lowest 2 are held at the bulk's places. It keeps the lattice constants of r²SCAN+rVV10, and was relaxed again in each layer's own cell.", "caveat": "The slab lacks the real face's herringbone reconstruction."}, "molecule": {"formula": "C₈H₆", "smiles": "C#Cc1ccccc1", "R": "phenyl"}, "equation": "R–C≡CH → RCC* + ½ H₂", "notation": "* marks what is on the face, and a negative energy is downhill from the clean face and the gas. A tilt is from the face's normal, and the thickness runs from the clean face's highest atom to each molecule's highest, both other than H, and is averaged over the cell's molecules. The change of work function is that of the vacuum level over the face, against that under the slab.", "layers": [{"molecules_per_nm²": 4.58, "area_per_molecule_Å²": 21.8, "molecules_in_the_cell": 2, "k_points": "5×8", "energy_of_the_equation_per_molecule_eV": {"rev-vdW-DF2": -0.25, "r²SCAN+rVV10": -0.34, "optB88-vdW": -0.29, "BEEF-vdW": 0.29}, "energy_per_area_in_rev-vdW-DF2_eV_per_nm²": -1.2, "change_of_work_function_eV": {"rev-vdW-DF2": -2.05, "r²SCAN+rVV10": -2.0, "optB88-vdW": -2.01, "BEEF-vdW": -1.85}, "work_function_of_the_clean_slab_eV": {"rev-vdW-DF2": 5.48, "r²SCAN+rVV10": 5.29, "optB88-vdW": 5.5, "BEEF-vdW": 5.38}, "tilt_of_each_tail_degrees": [18, 18], "thickness_Å": 6.6, "each_molecule's_bonds_to_the_face_Å": ["C–Au 2.14, C–Au 2.24, C–Au 2.30", "C–Au 2.14, C–Au 2.23, C–Au 2.31"], "packings_relaxed_with_the_potential": 60, "DFT's_other_packings_above_it_eV_per_molecule": [0.04, 0.08]}, {"molecules_per_nm²": 3.92, "area_per_molecule_Å²": 25.5, "molecules_in_the_cell": 2, "k_points": "4×9", "energy_of_the_equation_per_molecule_eV": {"rev-vdW-DF2": -0.2, "r²SCAN+rVV10": -0.3, "optB88-vdW": -0.24, "BEEF-vdW": 0.34}, "energy_per_area_in_rev-vdW-DF2_eV_per_nm²": -0.8, "change_of_work_function_eV": {"rev-vdW-DF2": -1.8, "r²SCAN+rVV10": -1.77, "optB88-vdW": -1.75, "BEEF-vdW": -1.62}, "work_function_of_the_clean_slab_eV": {"rev-vdW-DF2": 5.49, "r²SCAN+rVV10": 5.3, "optB88-vdW": 5.51, "BEEF-vdW": 5.39}, "tilt_of_each_tail_degrees": [49, 23], "thickness_Å": 5.9, "each_molecule's_bonds_to_the_face_Å": ["C–Au 2.10, C–Au 2.31, C–Au 2.35", "C–Au 2.14, C–Au 2.21, C–Au 2.32"], "packings_relaxed_with_the_potential": 57, "DFT's_other_packings_above_it_eV_per_molecule": [0.0, 0.03]}, {"molecules_per_nm²": 3.43, "area_per_molecule_Å²": 29.1, "molecules_in_the_cell": 1, "k_points": "8×8", "energy_of_the_equation_per_molecule_eV": {"rev-vdW-DF2": -0.21, "r²SCAN+rVV10": -0.33, "optB88-vdW": -0.22, "BEEF-vdW": 0.31}, "energy_per_area_in_rev-vdW-DF2_eV_per_nm²": -0.7, "change_of_work_function_eV": {"rev-vdW-DF2": -1.83, "r²SCAN+rVV10": -1.81, "optB88-vdW": -1.8, "BEEF-vdW": -1.64}, "work_function_of_the_clean_slab_eV": {"rev-vdW-DF2": 5.47, "r²SCAN+rVV10": 5.28, "optB88-vdW": 5.49, "BEEF-vdW": 5.37}, "tilt_of_each_tail_degrees": [34], "thickness_Å": 6.1, "each_molecule's_bonds_to_the_face_Å": ["C–Au 2.11, C–Au 2.19, C–Au 2.32"], "packings_relaxed_with_the_potential": 54, "DFT's_other_packings_above_it_eV_per_molecule": [0.03, 0.08]}], "between_the_densities": {"molecules_per_nm²_with_the_lowest_energy_per_molecule": {"rev-vdW-DF2": 4.58, "r²SCAN+rVV10": 4.58, "optB88-vdW": 4.58, "BEEF-vdW": 4.58}, "one_density_is_within_0.05_eV_of_the_lowest_in_every_method": true, "energy_of_each_added_molecule_eV": {"from 3.43 to 3.92 per nm²": {"rev-vdW-DF2": -0.1, "r²SCAN+rVV10": -0.1, "optB88-vdW": -0.4, "BEEF-vdW": 0.6}, "from 3.92 to 4.58 per nm²": {"rev-vdW-DF2": -0.6, "r²SCAN+rVV10": -0.6, "optB88-vdW": -0.6, "BEEF-vdW": 0.0}}, "note": "An added molecule's energy is a small difference between two layers, which magnifies their errors several times."}, "structure_of_one_layer": {"molecules_per_nm²": 4.58, "cell_Å": [[-4.349, 7.533, 0.0], [-4.349, -2.511, 0.0], [0.0, 0.0, 36.0]], "atoms_Å": ["Au -1.45 -0.84 1.00 held", "Au -4.35 5.86 3.37 held", "Au -2.89 5.02 5.75", "Au -5.84 1.72 8.13", "Au -4.35 4.18 1.00 held", "Au -2.90 3.35 3.37 held", "Au -1.47 2.50 5.77", "Au -4.33 -0.89 8.16", "Au -7.25 4.18 1.00 held", "Au -5.80 3.35 3.37 held", "Au -4.34 2.53 5.75", "Au -2.82 1.71 8.22", "Au -2.90 1.67 1.00 held", "Au -1.45 0.84 3.37 held", "Au 0.00 0.01 5.75", "Au -7.18 4.24 8.22", "Au -5.80 1.67 1.00 held", "Au -4.35 0.84 3.37 held", "Au -2.89 -0.01 5.75", "Au -1.49 -0.80 8.15", "Au -4.35 -0.84 1.00 held", "Au -2.90 -1.67 3.37 held", "Au -5.82 5.01 5.77", "Au -4.34 4.12 8.14", "C -4.30 0.94 9.56", "C -4.57 0.77 10.77", "C -4.95 0.53 12.10", "C -4.78 1.53 13.09", "C -5.14 1.27 14.41", "C -5.69 0.04 14.77", "C -5.87 -0.95 13.80", "C -5.51 -0.72 12.48", "H -4.35 2.49 12.81", "H -5.00 2.06 15.16", "H -5.97 -0.16 15.81", "H -6.30 -1.92 14.07", "H -5.65 -1.49 11.71", "C -4.23 5.85 9.55", "C -4.52 5.71 10.77", "C -4.93 5.51 12.10", "C -3.98 5.16 13.10", "C -4.39 4.99 14.41", "C -5.74 5.14 14.77", "C -6.68 5.47 13.79", "C -6.29 5.66 12.46", "H -2.93 5.04 12.82", "H -3.65 4.72 15.17", "H -6.06 5.00 15.80", "H -7.73 5.59 14.05", "H -7.02 5.92 11.69"]}, "run_times": ["rev-vdW-DF2 relaxation of a molecule in VASP, with the learned potential PET-MAD-S choosing the steps (14 atoms): 182 s on 32 vCPUs (AMD EPYC).", "single points of a molecule in VASP, in rev-vdW-DF2, optB88-vdW, BEEF-vdW (14 atoms): 249 s on 32 vCPUs (AMD EPYC).", "single points of a molecule in VASP, in r²SCAN+rVV10 (14 atoms): 200 s on 32 vCPUs (AMD EPYC).", "rev-vdW-DF2 relaxation of a molecule in VASP, with the learned potential PET-MAD-S choosing the steps (2 atoms): 160 s on 8 vCPUs (AMD EPYC).", "single points of a molecule in VASP, in rev-vdW-DF2, optB88-vdW, BEEF-vdW (2 atoms): 206 s on 8 vCPUs (AMD EPYC).", "single points of a molecule in VASP, in r²SCAN+rVV10 (2 atoms): 183 s on 8 vCPUs (AMD EPYC).", "search over packings with the learned potential PET-MAD-S and D3, 2 runs (50 to 54 atoms): 201 to 311 s each on 32 vCPUs (AMD EPYC).", "rev-vdW-DF2 relaxation in VASP, with the learned potential PET-MAD-S choosing the steps, 15 runs (16 to 50 atoms): 601 to 1,769 s each on 16 vCPUs (AMD EPYC, Intel Xeon).", "single points in VASP, in rev-vdW-DF2, optB88-vdW, BEEF-vdW, 10 runs (16 to 50 atoms): 1,327 to 3,105 s each on 16 vCPUs (AMD EPYC).", "single points in VASP, in r²SCAN+rVV10, 6 runs (16 to 54 atoms): 2,018 to 3,497 s each on 32 vCPUs (AMD EPYC, Intel Xeon).", "single points in VASP, in rev-vdW-DF2, with spin, 2 runs (29 to 50 atoms): 744 to 752 s each on 16 vCPUs (AMD EPYC, Intel Xeon).", "rev-vdW-DF2 relaxation in VASP, with the learned potential PET-MAD-S choosing the steps, 3 runs (54 atoms): 714 to 1,550 s each on 32 vCPUs (AMD EPYC, Intel Xeon).", "single points in VASP, in rev-vdW-DF2, optB88-vdW, BEEF-vdW, 2 runs (54 atoms): 2,089 to 2,481 s each on 32 vCPUs (AMD EPYC, Intel Xeon).", "single points in VASP, in rev-vdW-DF2, with spin (54 atoms): 480 s on 32 vCPUs (Intel Xeon).", "search over packings with the learned potential PET-MAD-S and D3 (29 atoms): 93 s on 16 vCPUs (AMD EPYC)."]}